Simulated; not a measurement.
{"material": "P-4m2 Si₃Ge(210) [diamond structure (310)] on P4₂/mnm MnO₂(100)", "family": "junctions of semiconductors and insulators", "design": {"substrate": "MnO2", "film": "Si3Ge", "fit": 1}, "method": "One abrupt interface between two stoichiometric slabs in vacuum, at 0 K, with the film strained to the substrate. Indices are on the axes of each space group's standard setting. Each crystal was relaxed beforehand in r²SCAN+rVV10 in VASP. The learned potential PET-MAD ranked its faces and endings, and with D3 chose the arrangement, and but for magnetic metals and some other magnets set the film's thinning and inner displacements and each slab's far face, which DFT holds as they are. r²SCAN+rVV10 in our DFT code (PAW, 480 eV, dipole correction) relaxed up to 6 Å on each side of the interface, and the same atoms of each slab alone, for up to three pairs of endings. The values are those of the pair with the highest work of separation less the cost of its two cuts, which is the potential's less what the bare slabs gain in DFT. Band edges are those of the unstrained bulk crystals in HSE06, plus any spin–orbit shift from r²SCAN in VASP, lined up by the atoms' potentials in each slab's middle, and followed to the interface along any field there.", "check_against_measurements": {"summary": "The valence offsets were compared with published measurements on 103 pairs, whatever face was measured, and the conduction offsets on 40, many of them derived from measured gaps. They were 0.91 and 0.93 eV off (root mean square). Half of the valence offsets were within 0.38 eV, but 19 missed by over 1 eV, and the worst by 3.9 eV. Sorted afterwards, those with a face that is said to be made neutral by a partly filled plane, or with a warning of a field, did no better than predicting no change, and those with a gap of over 6 eV were about 1.2 eV off. The work and the dipole are unchecked. About a fifth of the library was added after this comparison: most of its magnets, ordered alloys and semimetals, every crystal of over 24 atoms, and those with Pr, Nd or a noble gas.", "properties": {"valence offset": {"bar": "missed, with a mean error in a change of 0.92 eV, against a bar of 0.35 and 1.76 for predicting no change", "least_change_taken_as_resolved": "0.95 eV"}, "conduction offset": {"bar": "missed, with a mean error in a change of 0.70 eV, against a bar of 0.35 and 1.42 for predicting no change", "least_change_taken_as_resolved": "0.95 eV"}}}, "warnings": ["HSE06 can miss a magnet's gap by over 1 eV. It makes those of iron(III)'s and chromium(III)'s oxides too wide, and those of manganese(II)'s compounds too narrow.", "Under this face, Si₃Ge's ordered cell has planes with unlike shares of Si and Ge, where a random alloy's are alike. So its bare levels and the values belong to this ordering and ending, and needn't be the alloy's.", "Si₃Ge is a small ordered cell, which stands for a crystal whose mixed atoms are usually disordered. Its gap and band edges may differ from a random one's by a few tenths of an eV.", "Nothing tests how far the two crystals would react in time, or whether this interface could be grown. Other faces, endings or oxygen contents can give very different values."], "caution": "Some of these results are doubtful; see the notes after them.", "substrate": {"formula": "MnO2", "space_group": "P4_2/mnm", "lattice_lengths_A": [4.381, 4.381, 2.862], "face": "(100)", "cells_in_the_ending": 1, "outer_planes_before_relaxing": "O, Mn at 0.9 Å, O at 1.7 Å, O at 2.2 Å", "on_the_relaxed_bare_face": "each element's outermost atom lies at a depth of 0.0 Å for O and 0.9 Å for Mn", "space_group_note": "The group is that without the spins. The cell was relaxed in a magnetic order of lower symmetry.", "hse06_gap_eV": 1.77, "r2scan_rvv10_gap_without_spin_orbit_coupling_eV": 0.38, "spin_orbit_coupling_included": false, "bare_ionisation_energy_eV": 8.59, "bare_electron_affinity_eV": 6.81}, "film": {"formula": "Si3Ge", "space_group": "P-4m2", "lattice_lengths_A": [3.868, 3.868, 5.496], "face": "(210)", "cells_in_the_ending": 1, "outer_planes_before_relaxing": "Si, SiGe at 0.9 Å, Si₂ at 1.7 Å, SiGe at 2.6 Å (the cut goes through a plane of Si₂, and leaves it partly filled, with Si)", "on_the_relaxed_bare_face": "each element's outermost atom lies at a depth of 0.0 Å for Ge and 0.2 Å for Si", "note": "The lattice lengths are the unstrained crystal's, and the bare levels the strained film's.", "hse06_gap_eV": 0.82, "r2scan_rvv10_gap_without_spin_orbit_coupling_eV": 0.47, "spin_orbit_coupling_included": true, "bare_ionisation_energy_eV": 5.38, "bare_electron_affinity_eV": 4.56}, "fit": "1 cell of Si₃Ge(210) on 4 of MnO₂(100), with [001] along [001], in 50.2 Å² and 178 atoms; the film is strained by +4.2% and +1.3% in the plane and −2.0% along its normal", "values": {"valence_offset_eV": 1.21, "conduction_offset_eV": 0.26, "work_of_separation_J_per_m2": 2.55, "shortest_distance_across_A": 1.63, "interface_dipole_eV": -2.0, "alignment": "staggered (type II), with the lower conduction edge in MnO₂ and the higher valence edge in Si₃Ge"}, "standard_errors": {}, "definitions": {"valence_offset_eV": "The film's valence edge less the substrate's.", "conduction_offset_eV": "The film's conduction edge less the substrate's.", "work_of_separation_J_per_m2": "The energy to part the interface into two relaxed slabs, with the film still strained.", "shortest_distance_across_A": "The shortest distance between an atom of the substrate and one of the film.", "interface_dipole_eV": "How far joining raises the film's levels against the substrate's, from where a common vacuum level puts them."}, "search": ["the learned potential PET-MAD, with D3's dispersion, relaxed 32 placings, and has a work of separation of 1.68 J/m² for this one", "MnO₂ ends, before relaxing and in one cell of its face, in O, Mn at 0.9 Å, O at 1.7 Å, O at 2.2 Å", "Si₃Ge ends, before relaxing and in one cell of its face, in Si, SiGe at 0.9 Å, Si₂ at 1.7 Å, SiGe at 2.6 Å (the cut goes through a plane of Si₂, and leaves it partly filled, with Si)", "Si₃Ge's indices are on its ordered cell's axes, and its (210) is the (310) face of its parent diamond structure", "the far face of Si₃Ge, away from the interface, is capped with hydrogen, which the count of atoms includes", "the potential has no spin, and was given Ge in place of Mn"], "other_endings": [], "bonding": "shortest distance across 1.63 Å (Si–O, the film's atom first); contacts within 1.17 times their covalent radii and 0.7 Å of both atoms' shortest: Si–O 6.0 per nm² at 1.63–1.68 Å, Ge–O 2.0 per nm² at 1.84 Å", "magnetism": ["bulk MnO₂ is antiferromagnetic, with 2.7 µB on Mn, which came lowest from 7 collinear starts in VASP's r²SCAN before it was relaxed, by 5 meV for each magnetic atom; longer and non-collinear orders weren't tried, and the real crystal's may differ", "in our DFT code's spheres, which differ from VASP's, its magnetic atoms nearest the interface have 2.8 to 3.1 µB on Mn, against 2.4 µB on Mn at the bare face; inside the slab they have 2.4 µB on Mn", "MnO₂'s cells are counted as magnetic ones, and its slab's moments needn't cancel", "with spins started as in the bulk, the joined cell has 2.0 µB, and its parts 0.0"], "moments_of_the_structures_atoms_bohr_magnetons": [-0.02, -2.41, -0.03, 0.04, 2.38, 0.05, -0.04, -2.4, -0.05, 0.05, 2.4, 0.05, -0.05, -2.39, -0.05, 0.05, 2.4, 0.05, -0.05, -2.39, -0.04, 0.05, 2.4, 0.02, -0.05, -2.29, -0.03, 0.03, 3.1, -0.01, -0.02, -2.41, -0.03, 0.04, 2.38, 0.05, -0.04, -2.4, -0.05, 0.05, 2.4, 0.05, -0.05, -2.39, -0.05, 0.05, 2.4, 0.05, -0.05, -2.39, -0.05, 0.04, 2.39, 0.05, -0.06, -2.29, 0.0, 0.05, 2.83, 0.03, -0.02, -2.41, -0.03, 0.04, 2.38, 0.05, -0.04, -2.4, -0.05, 0.05, 2.4, 0.05, -0.05, -2.39, -0.05, 0.05, 2.4, 0.05, -0.05, -2.39, -0.04, 0.05, 2.39, 0.01, -0.06, -2.28, -0.01, 0.03, 3.05, 0.04, -0.02, -2.41, -0.03, 0.04, 2.38, 0.05, -0.04, -2.4, -0.05, 0.05, 2.4, 0.05, -0.05, -2.39, -0.05, 0.05, 2.4, 0.05, -0.05, -2.39, -0.05, 0.04, 2.4, 0.05, -0.04, -2.32, -0.13, 0.03, 2.89, 0.01, -0.0, 0.0, 0.0, -0.0, 0.0, 0.0, -0.0, -0.0, -0.0, 0.0, 0.0, -0.0, -0.0, 0.0, 0.0, -0.0, -0.0, -0.0, -0.0, -0.0, -0.0, -0.0, 0.0, -0.0, -0.0, 0.0, 0.0, -0.0, -0.0, 0.0, -0.0, 0.0, -0.0, -0.0, -0.0, -0.01, -0.0, 0.0, 0.0, -0.01, -0.02, -0.0, -0.02, -0.01, -0.0, -0.01, -0.01, -0.01, -0.25, -0.0, 0.0, -0.03, -0.0, 0.0, 0.0, 0.0, 0.0, -0.0], "structure": {"cell_A": [[5.725, 0.0, 0.0], [0.0, 8.762, 0.0], [0.0, 0.0, 60.48]], "symbols": "O Mn O O Mn O O Mn O O Mn O O Mn O O Mn O O Mn O O Mn O O Mn O O Mn O O Mn O O Mn O O Mn O O Mn O O Mn O O Mn O O Mn O O Mn O O Mn O O Mn O O Mn O O Mn O O Mn O O Mn O O Mn O O Mn O O Mn O O Mn O O Mn O O Mn O O Mn O O Mn O O Mn O O Mn O O Mn O O Mn O O Mn O O Mn O O Mn O O Mn O Si Ge Si Si Si Ge Si Si Si Ge Si Si Si Ge Si Si Si Ge Si Si Si Ge Si Si Si Ge Si Si Si Ge Si Si Si Ge Si Si Si Ge Si Si Si Ge Si Si Si Ge Si Si Si Ge Si Si H H H H H H", "substrate_atoms": 120, "positions_from_the_learned_potential_A": [[5.72, 2.79, 7.42], [1.43, 2.26, 8.39], [0.0, 1.19, 9.16], [1.43, 3.45, 9.79], [0.0, 8.76, 10.6], [1.43, 0.85, 11.45], [5.72, 3.04, 11.96], [1.43, 2.19, 12.81], [0.0, 1.33, 13.67], [1.43, 3.52, 14.15], [0.0, 0.0, 15.0], [1.43, 0.86, 15.86], [0.0, 3.05, 16.34], [1.43, 2.19, 17.19], [0.0, 1.33, 18.05], [1.43, 3.52, 18.53], [0.0, 0.0, 19.38], [1.43, 0.86, 20.24], [0.0, 3.05, 20.72], [1.43, 2.19, 21.58], [0.0, 1.33, 22.43], [1.43, 3.52, 22.91], [0.0, 0.0, 23.77], [1.44, 0.84, 24.67], [0.01, 3.04, 25.16], [1.43, 2.17, 25.95], [0.0, 1.3, 26.87], [1.39, 3.43, 27.52], [0.06, 0.04, 28.18], [1.27, 0.73, 29.41], [5.72, 7.17, 7.42], [1.43, 6.65, 8.39], [0.0, 5.57, 9.16], [1.43, 7.84, 9.79], [0.0, 4.38, 10.6], [1.43, 5.23, 11.45], [5.72, 7.42, 11.96], [1.43, 6.57, 12.81], [0.0, 5.71, 13.67], [1.43, 7.9, 14.15], [0.0, 4.38, 15.0], [1.43, 5.24, 15.86], [0.0, 7.43, 16.34], [1.43, 6.57, 17.19], [0.0, 5.71, 18.05], [1.43, 7.9, 18.53], [0.0, 4.38, 19.38], [1.43, 5.24, 20.24], [0.0, 7.43, 20.72], [1.43, 6.57, 21.58], [0.0, 5.71, 22.43], [1.43, 7.9, 22.91], [0.0, 4.38, 23.77], [1.44, 5.21, 24.67], [0.02, 7.42, 25.16], [1.44, 6.55, 25.99], [5.71, 5.61, 26.82], [1.41, 7.76, 27.53], [5.72, 4.39, 28.15], [0.75, 5.45, 29.48], [2.86, 2.79, 7.42], [4.29, 2.26, 8.39], [2.86, 1.19, 9.16], [4.29, 3.45, 9.79], [2.86, 8.76, 10.6], [4.29, 0.85, 11.45], [2.86, 3.04, 11.96], [4.29, 2.19, 12.81], [2.86, 1.33, 13.67], [4.29, 3.52, 14.15], [2.86, 0.0, 15.0], [4.29, 0.86, 15.86], [2.86, 3.05, 16.34], [4.29, 2.19, 17.19], [2.86, 1.33, 18.05], [4.29, 3.52, 18.53], [2.86, 0.0, 19.38], [4.29, 0.86, 20.24], [2.86, 3.05, 20.72], [4.29, 2.19, 21.58], [2.86, 1.33, 22.43], [4.29, 3.52, 22.91], [2.86, 0.0, 23.77], [4.29, 0.83, 24.67], [2.85, 3.05, 25.12], [4.29, 2.18, 25.91], [2.87, 1.49, 26.98], [4.3, 3.46, 27.34], [2.94, 7.13, 28.55], [4.48, 0.33, 29.33], [2.86, 7.17, 7.42], [4.29, 6.65, 8.39], [2.86, 5.57, 9.16], [4.29, 7.84, 9.79], [2.86, 4.38, 10.6], [4.29, 5.23, 11.45], [2.86, 7.42, 11.96], [4.29, 6.57, 12.81], [2.86, 5.71, 13.67], [4.29, 7.9, 14.15], [2.86, 4.38, 15.0], [4.29, 5.24, 15.86], [2.86, 7.43, 16.34], [4.29, 6.57, 17.19], [2.86, 5.71, 18.05], [4.29, 7.9, 18.53], [2.86, 4.38, 19.38], [4.29, 5.24, 20.24], [2.86, 7.43, 20.72], [4.29, 6.57, 21.58], [2.86, 5.71, 22.43], [4.29, 7.9, 22.91], [2.86, 4.38, 23.77], [4.28, 5.21, 24.66], [2.85, 7.45, 25.14], [4.29, 6.56, 25.96], [2.86, 5.83, 26.98], [4.38, 7.74, 27.4], [2.95, 2.8, 28.38], [4.76, 3.82, 29.66], [1.62, 5.08, 52.03], [4.32, 2.3, 51.21], [5.71, 6.55, 51.17], [1.28, 8.29, 50.29], [2.8, 3.95, 50.34], [4.23, 5.69, 49.5], [5.7, 1.35, 49.5], [1.37, 3.08, 48.66], [2.79, 7.45, 48.66], [4.23, 0.45, 47.82], [5.72, 4.83, 47.81], [1.38, 6.58, 46.96], [2.78, 2.19, 46.96], [4.24, 3.94, 46.12], [5.71, 8.32, 46.12], [1.37, 1.31, 45.27], [2.79, 5.69, 45.27], [4.24, 7.44, 44.42], [5.71, 3.06, 44.42], [1.37, 4.81, 43.58], [2.79, 0.43, 43.58], [4.24, 2.18, 42.73], [5.71, 6.56, 42.73], [1.37, 8.32, 41.88], [2.79, 3.94, 41.88], [4.24, 5.69, 41.03], [5.71, 1.31, 41.03], [1.37, 3.06, 40.19], [2.79, 7.44, 40.19], [4.24, 0.43, 39.34], [5.71, 4.81, 39.34], [1.37, 6.56, 38.49], [2.79, 2.18, 38.49], [4.24, 3.94, 37.64], [5.71, 8.32, 37.64], [1.37, 1.31, 36.8], [2.79, 5.69, 36.8], [4.24, 7.44, 35.95], [5.71, 3.06, 35.95], [1.39, 4.81, 35.09], [2.76, 0.4, 35.1], [4.2, 2.16, 34.3], [5.7, 6.54, 34.22], [1.37, 8.27, 33.38], [2.83, 3.95, 33.4], [4.25, 5.7, 32.45], [5.7, 1.32, 32.66], [1.25, 3.13, 31.87], [2.78, 7.41, 31.68], [4.08, 0.55, 31.1], [5.67, 4.71, 30.75], [2.18, 1.73, 30.31], [2.61, 5.95, 52.73], [1.07, 4.16, 53.06], [3.59, 1.2, 51.96], [5.18, 3.0, 52.25], [4.91, 7.11, 52.31], [2.06, 0.02, 51.45]], "relaxed_positions_A": [[5.72, 2.79, 7.42], [1.43, 2.26, 8.39], [0.0, 1.19, 9.16], [1.43, 3.45, 9.79], [0.0, 8.76, 10.6], [1.43, 0.85, 11.45], [5.72, 3.04, 11.96], [1.43, 2.19, 12.81], [0.0, 1.33, 13.67], [1.43, 3.52, 14.15], [0.0, 0.0, 15.0], [1.43, 0.86, 15.86], [0.0, 3.05, 16.34], [1.43, 2.19, 17.19], [0.0, 1.33, 18.05], [1.43, 3.52, 18.53], [0.0, 0.0, 19.38], [1.43, 0.86, 20.24], [0.0, 3.05, 20.72], [1.43, 2.19, 21.58], [0.0, 1.33, 22.43], [1.43, 3.52, 22.91], [0.0, 0.0, 23.77], [1.45, 0.86, 24.68], [0.03, 3.02, 25.07], [1.39, 2.2, 25.99], [-0.02, 1.35, 26.82], [1.32, 3.44, 27.55], [-0.03, -0.12, 28.17], [1.36, 0.54, 29.33], [5.72, 7.17, 7.42], [1.43, 6.65, 8.39], [0.0, 5.57, 9.16], [1.43, 7.84, 9.79], [0.0, 4.38, 10.6], [1.43, 5.23, 11.45], [5.72, 7.42, 11.96], [1.43, 6.57, 12.81], [0.0, 5.71, 13.67], [1.43, 7.9, 14.15], [0.0, 4.38, 15.0], [1.43, 5.24, 15.86], [0.0, 7.43, 16.34], [1.43, 6.57, 17.19], [0.0, 5.71, 18.05], [1.43, 7.9, 18.53], [0.0, 4.38, 19.38], [1.43, 5.24, 20.24], [0.0, 7.43, 20.72], [1.43, 6.57, 21.58], [0.0, 5.71, 22.43], [1.43, 7.9, 22.91], [0.0, 4.38, 23.77], [1.42, 5.23, 24.61], [-0.0, 7.45, 25.08], [1.47, 6.55, 25.94], [5.73, 5.76, 26.8], [1.43, 7.81, 27.33], [5.55, 4.51, 28.1], [0.36, 5.47, 29.69], [2.86, 2.79, 7.42], [4.29, 2.26, 8.39], [2.86, 1.19, 9.16], [4.29, 3.45, 9.79], [2.86, 8.76, 10.6], [4.29, 0.85, 11.45], [2.86, 3.04, 11.96], [4.29, 2.19, 12.81], [2.86, 1.33, 13.67], [4.29, 3.52, 14.15], [2.86, 0.0, 15.0], [4.29, 0.86, 15.86], [2.86, 3.05, 16.34], [4.29, 2.19, 17.19], [2.86, 1.33, 18.05], [4.29, 3.52, 18.53], [2.86, 0.0, 19.38], [4.29, 0.86, 20.24], [2.86, 3.05, 20.72], [4.29, 2.19, 21.58], [2.86, 1.33, 22.43], [4.29, 3.52, 22.91], [2.86, 0.0, 23.77], [4.27, 0.85, 24.64], [2.84, 3.05, 25.12], [4.33, 2.2, 25.91], [2.87, 1.58, 27.12], [4.38, 3.57, 27.12], [2.84, 8.53, 28.21], [4.28, 0.25, 29.41], [2.86, 7.17, 7.42], [4.29, 6.65, 8.39], [2.86, 5.57, 9.16], [4.29, 7.84, 9.79], [2.86, 4.38, 10.6], [4.29, 5.23, 11.45], [2.86, 7.42, 11.96], [4.29, 6.57, 12.81], [2.86, 5.71, 13.67], [4.29, 7.9, 14.15], [2.86, 4.38, 15.0], [4.29, 5.24, 15.86], [2.86, 7.43, 16.34], [4.29, 6.57, 17.19], [2.86, 5.71, 18.05], [4.29, 7.9, 18.53], [2.86, 4.38, 19.38], [4.29, 5.24, 20.24], [2.86, 7.43, 20.72], [4.29, 6.57, 21.58], [2.86, 5.71, 22.43], [4.29, 7.9, 22.91], [2.86, 4.38, 23.77], [4.3, 5.22, 24.61], [2.86, 7.43, 25.07], [4.26, 6.55, 25.91], [2.86, 5.74, 26.75], [4.27, 7.81, 27.31], [2.94, 3.14, 28.31], [4.2, 3.86, 29.6], [1.15, 5.0, 52.04], [3.84, 2.22, 51.22], [5.24, 6.47, 51.18], [0.8, 8.21, 50.29], [2.33, 3.86, 50.35], [3.76, 5.61, 49.51], [5.23, 1.27, 49.51], [0.9, 3.0, 48.66], [2.31, 7.37, 48.67], [3.75, 0.37, 47.83], [5.24, 4.75, 47.82], [0.91, 6.49, 46.97], [2.31, 2.11, 46.97], [3.76, 3.85, 46.13], [5.23, 8.24, 46.13], [0.9, 1.23, 45.28], [2.32, 5.61, 45.28], [3.76, 7.36, 44.43], [5.23, 2.98, 44.43], [0.9, 4.73, 43.58], [2.32, 0.35, 43.58], [3.76, 2.1, 42.74], [5.23, 6.48, 42.74], [0.9, 8.24, 41.89], [2.32, 3.85, 41.89], [3.76, 5.61, 41.04], [5.23, 1.23, 41.04], [0.9, 2.98, 40.19], [2.32, 7.36, 40.2], [3.76, 0.35, 39.35], [5.23, 4.73, 39.35], [0.9, 6.48, 38.5], [2.32, 2.1, 38.5], [3.76, 3.85, 37.65], [5.23, 8.24, 37.65], [0.9, 1.23, 36.8], [2.32, 5.61, 36.81], [3.76, 7.36, 35.96], [5.23, 2.98, 35.96], [0.93, 4.72, 35.08], [2.3, 0.33, 35.12], [3.73, 2.09, 34.29], [5.23, 6.44, 34.24], [0.91, 8.19, 33.42], [2.35, 3.87, 33.36], [3.78, 5.63, 32.45], [5.31, 1.25, 32.69], [0.79, 3.03, 31.78], [2.41, 7.44, 31.76], [3.68, 0.61, 31.12], [5.13, 4.63, 30.72], [1.96, 1.9, 30.12], [2.14, 5.87, 52.74], [0.6, 4.07, 53.07], [3.11, 1.12, 51.97], [4.71, 2.92, 52.26], [4.44, 7.03, 52.31], [1.59, -0.06, 51.46]], "largest_force_eV_per_A": 0.197}, "notes_on_the_results": {"warnings": ["Si₃Ge's bare levels, and so the dipole, are those of its partly filled plane, and may be far from a real surface's. So may the line-up, where the crystals hardly bond.", "The joined cell has rearranged, moving an atom of O in MnO₂ by 1.5 Å, and another search could end elsewhere.", "The crystals have begun to react or mix, and the values include that. These atoms have lost at least half of their shortest bonds to their own crystal, and are bonded to the other: 1 O of MnO₂ (from Mn to Si).", "Alone, the slab of Si₃Ge has rearranged, moving an atom of Si by 1.2 Å. Its bare levels are that slab's, and the work is measured against it.", "Relaxation hadn't settled in the joined cell (0.20 eV/Å)."]}, "run_times": ["structure search with the learned potential PET-MAD and D3 (178 atoms): 435 s on 16 vCPUs (AMD EPYC).", "r²SCAN+rVV10 potentials and edges of a bulk crystal in our DFT code, 2 runs (4 to 6 atoms): 4 to 7 s each on 16 vCPUs (AMD EPYC).", "HSE06 band edges of a bulk crystal in our DFT code, 2 runs (4 to 6 atoms): 7 to 12 s each on 16 vCPUs (AMD EPYC).", "r²SCAN+rVV10 relaxation of a slab in our DFT code, 5 runs (58 to 178 atoms): 68 to 3,823 s each on 16 vCPUs (AMD EPYC).", "r²SCAN+rVV10 single point of a slab in our DFT code (178 atoms): 414 s on 60 vCPUs (AMD EPYC).", "r²SCAN+rVV10 single point of a slab in our DFT code, 2 runs (58 to 120 atoms): 42 to 192 s each on 16 vCPUs (AMD EPYC, Intel Xeon)."]}